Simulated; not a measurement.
{"material": "Pnma LaScO₃(100) on Fd-3m Si(110)", "family": "junctions of semiconductors and insulators", "design": {"substrate": "Si", "film": "LaScO3", "fit": 1}, "method": "One abrupt interface between two stoichiometric slabs in vacuum, at 0 K, with the film strained to the substrate. Indices are on the axes of each space group's standard setting. Each crystal was relaxed beforehand in r²SCAN+rVV10 in VASP. The learned potential PET-MAD ranked its faces and endings, and with D3 chose the arrangement, and but for magnetic metals and some other magnets set the film's thinning and inner displacements and each slab's far face, which DFT holds as they are. r²SCAN+rVV10 in our DFT code (PAW, 480 eV, dipole correction) relaxed up to 6 Å on each side of the interface, and the same atoms of each slab alone, for up to three pairs of endings. The values are those of the pair with the highest work of separation less the cost of its two cuts, which is the potential's less what the bare slabs gain in DFT. Band edges are those of the unstrained bulk crystals in HSE06, plus any spin–orbit shift from r²SCAN in VASP, lined up by the atoms' potentials in each slab's middle, and followed to the interface along any field there.", "check_against_measurements": {"summary": "The valence offsets were compared with published measurements on 103 pairs, whatever face was measured, and the conduction offsets on 40, many of them derived from measured gaps. They were 0.91 and 0.93 eV off (root mean square). Half of the valence offsets were within 0.38 eV, but 19 missed by over 1 eV, and the worst by 3.9 eV. Sorted afterwards, those with a face that is said to be made neutral by a partly filled plane, or with a warning of a field, did no better than predicting no change, and those with a gap of over 6 eV were about 1.2 eV off. The work and the dipole are unchecked. About a fifth of the library was added after this comparison: most of its magnets, ordered alloys and semimetals, every crystal of over 24 atoms, and those with Pr, Nd or a noble gas.", "properties": {"valence offset": {"bar": "missed, with a mean error in a change of 0.92 eV, against a bar of 0.35 and 1.76 for predicting no change", "least_change_taken_as_resolved": "0.95 eV"}, "conduction offset": {"bar": "missed, with a mean error in a change of 0.70 eV, against a bar of 0.35 and 1.42 for predicting no change", "least_change_taken_as_resolved": "0.95 eV"}}}, "known_limit": "Our DFT code often warns that a k-mesh, which is shifted off Γ, lacks the crystal's symmetry. For 107 bulk crystals with that warning, the HSE06 gaps were within 0.1 eV of VASP's. Its effect on the slabs is untested.", "warnings": ["Nothing tests how far the two crystals would react in time, or whether this interface could be grown. Other faces, endings or oxygen contents can give very different values."], "caution": "Some of these results are doubtful; see the notes after them.", "substrate": {"formula": "Si", "space_group": "Fd-3m", "lattice_lengths_A": [5.431, 5.431, 5.431], "face": "(110)", "cells_in_the_ending": 1, "outer_planes_before_relaxing": "Si₂, Si₂ at 1.9 Å", "hse06_gap_eV": 1.12, "r2scan_rvv10_gap_without_spin_orbit_coupling_eV": 0.72, "spin_orbit_coupling_included": false, "bare_ionisation_energy_eV": 5.53, "bare_electron_affinity_eV": 4.41}, "film": {"formula": "LaScO3", "space_group": "Pnma", "lattice_lengths_A": [5.786, 8.083, 5.672], "face": "(100)", "cells_in_the_ending": 1, "outer_planes_before_relaxing": "O₂, LaSc₂O at 1.1 Å, LaO at 1.4 Å, O₂ at 2.4 Å", "on_the_relaxed_bare_face": "each element's outermost atom lies at a depth of 0.0 Å for O, 0.5 Å for La and 0.9 Å for Sc", "note": "The lattice lengths are the unstrained crystal's, and the bare levels the strained film's.", "hse06_gap_eV": 5.84, "r2scan_rvv10_gap_without_spin_orbit_coupling_eV": 4.51, "spin_orbit_coupling_included": true, "bare_ionisation_energy_eV": 7.03, "bare_electron_affinity_eV": 1.19}, "fit": "1 cell of LaScO₃(100) on 2 of Si(110), with [001] along [001], in 41.7 Å² and 122 atoms; the film is strained by −4.3% and −5.0% in the plane and +4.2% along its normal", "values": {"valence_offset_eV": -3.38, "conduction_offset_eV": 1.35, "work_of_separation_J_per_m2": 1.84, "shortest_distance_across_A": 1.73, "interface_dipole_eV": -1.87, "alignment": "straddling (type I), with the lower conduction edge in Si and the higher valence edge in Si"}, "standard_errors": {}, "definitions": {"valence_offset_eV": "The film's valence edge less the substrate's.", "conduction_offset_eV": "The film's conduction edge less the substrate's.", "work_of_separation_J_per_m2": "The energy to part the interface into two relaxed slabs, with the film still strained.", "shortest_distance_across_A": "The shortest distance between an atom of the substrate and one of the film.", "interface_dipole_eV": "How far joining raises the film's levels against the substrate's, from where a common vacuum level puts them."}, "search": ["the learned potential PET-MAD, with D3's dispersion, relaxed 32 placings, and has a work of separation of 2.02 J/m² for this one", "Si ends, before relaxing and in one cell of its face, in Si₂, Si₂ at 1.9 Å", "LaScO₃ ends, before relaxing and in one cell of its face, in O₂, LaSc₂O at 1.1 Å, LaO at 1.4 Å, O₂ at 2.4 Å", "the far face of Si, away from the interface, is capped with hydrogen, which the count of atoms includes"], "other_endings": [], "bonding": "shortest distance across 1.73 Å (O–Si, the film's atom first); contacts within 1.17 times their covalent radii and 0.7 Å of both atoms' shortest: O–Si 4.8 per nm² at 1.73 Å, La–Si 4.8 per nm² at 3.16–3.50 Å", "structure": {"cell_A": [[0.0, 5.431, 0.0], [-7.681, 0.0, 0.0], [0.0, 0.0, 57.6]], "symbols": "Si Si Si Si Si Si Si Si Si Si Si Si Si Si Si Si Si Si Si Si Si Si Si Si H H Si Si Si Si Si Si Si Si Si Si Si Si Si Si Si Si Si Si Si Si Si Si Si Si H H O O La O Sc Sc O La O O O O La O Sc Sc O La O O O O La O Sc Sc O La O O O O La O Sc Sc O La O O O O La O Sc Sc O La O O O O La O Sc Sc O La O O O O La O Sc Sc O La O O", "substrate_atoms": 52, "positions_from_the_learned_potential_A": [[-3.83, 1.35, 8.09], [-1.91, 0.02, 8.09], [-1.91, 4.08, 9.99], [-3.83, 2.72, 9.99], [-3.84, 1.36, 11.9], [-1.92, 0.0, 11.9], [-1.92, 4.07, 13.82], [-3.84, 2.72, 13.82], [-3.84, 1.36, 15.74], [-1.92, 0.0, 15.74], [-1.92, 4.07, 17.66], [-3.84, 2.72, 17.66], [-3.84, 1.36, 19.58], [-1.92, 0.0, 19.58], [-1.92, 4.07, 21.5], [-3.84, 2.72, 21.5], [-3.84, 1.36, 23.42], [-1.92, 0.0, 23.42], [-1.91, 4.07, 25.34], [-3.84, 2.73, 25.32], [-3.85, 1.37, 27.21], [-1.94, 0.01, 27.24], [-2.04, 3.99, 29.1], [-3.84, 2.44, 29.25], [-3.83, 2.22, 6.87], [-1.91, 4.58, 6.87], [-7.67, 1.35, 8.09], [-5.75, 0.02, 8.09], [-5.75, 4.08, 9.99], [-7.67, 2.72, 9.99], [-7.68, 1.36, 11.9], [-5.76, 0.0, 11.9], [-5.76, 4.07, 13.82], [0.0, 2.72, 13.82], [0.0, 1.36, 15.74], [-5.76, 0.0, 15.74], [-5.76, 4.07, 17.66], [0.0, 2.72, 17.66], [0.0, 1.36, 19.58], [-5.76, 0.0, 19.58], [-5.76, 4.07, 21.5], [-7.68, 2.72, 21.5], [-7.68, 1.36, 23.42], [-5.76, 0.0, 23.42], [-5.78, 4.07, 25.34], [-0.0, 2.69, 25.34], [-0.01, 1.37, 27.3], [-5.75, 0.01, 27.25], [-5.65, 3.99, 29.11], [-0.01, 2.72, 29.21], [-7.67, 2.22, 6.87], [-5.75, 4.58, 6.87], [-5.87, 1.26, 50.73], [-1.82, 1.25, 50.72], [-3.85, 0.31, 50.26], [-0.01, 3.68, 50.22], [-1.87, 3.04, 49.83], [-5.82, 3.04, 49.84], [-3.85, 3.28, 50.34], [-0.01, 0.45, 49.54], [-5.37, 4.78, 48.58], [-2.32, 4.78, 48.58], [-6.08, 2.16, 48.03], [-1.61, 2.16, 48.03], [-3.85, 3.32, 47.19], [-0.01, 5.38, 47.06], [-1.93, 0.47, 46.85], [-5.76, 0.47, 46.85], [-3.85, 1.04, 46.6], [-0.01, 3.12, 46.46], [-5.38, 4.26, 45.63], [-2.31, 4.26, 45.63], [-6.15, 1.55, 45.03], [-1.54, 1.55, 45.03], [-3.85, 0.41, 44.19], [-0.01, 3.75, 44.05], [-1.93, 3.2, 43.83], [-5.77, 3.2, 43.83], [-3.85, 2.65, 43.61], [-0.01, 0.57, 43.46], [-5.38, 4.86, 42.61], [-2.31, 4.86, 42.61], [-6.16, 2.14, 42.03], [-1.54, 2.14, 42.03], [-3.85, 3.28, 41.17], [-0.01, 5.37, 41.03], [-1.92, 0.49, 40.81], [-5.77, 0.49, 40.81], [-3.85, 1.03, 40.59], [-0.0, 3.12, 40.45], [-5.38, 4.26, 39.6], [-2.31, 4.26, 39.6], [-6.15, 1.55, 39.01], [-1.54, 1.55, 39.01], [-3.85, 0.41, 38.16], [-0.01, 3.75, 38.02], [-1.93, 3.2, 37.8], [-5.77, 3.2, 37.8], [-3.85, 2.65, 37.58], [-0.01, 0.57, 37.44], [-5.38, 4.86, 36.58], [-2.31, 4.86, 36.58], [-6.12, 2.14, 35.99], [-1.57, 2.14, 35.99], [-3.85, 3.25, 35.12], [-0.01, 5.41, 35.05], [-1.93, 0.48, 34.81], [-5.76, 0.48, 34.81], [-3.85, 0.97, 34.52], [-0.01, 3.16, 34.52], [-5.5, 4.23, 33.67], [-2.2, 4.23, 33.66], [-6.14, 1.41, 32.87], [-1.55, 1.41, 32.87], [-3.85, 0.45, 32.12], [-0.01, 3.68, 32.16], [-1.96, 3.16, 31.92], [-5.73, 3.17, 31.92], [-3.85, 2.76, 32.27], [-0.01, 0.41, 31.39], [-5.56, 4.82, 30.6], [-2.14, 4.82, 30.6]], "relaxed_positions_A": [[-3.83, 1.35, 8.09], [-1.91, 0.02, 8.09], [-1.91, 4.08, 9.99], [-3.83, 2.72, 9.99], [-3.84, 1.36, 11.9], [-1.92, 0.0, 11.9], [-1.92, 4.07, 13.82], [-3.84, 2.72, 13.82], [-3.84, 1.36, 15.74], [-1.92, 0.0, 15.74], [-1.92, 4.07, 17.66], [-3.84, 2.72, 17.66], [-3.84, 1.36, 19.58], [-1.92, 0.0, 19.58], [-1.92, 4.07, 21.5], [-3.84, 2.72, 21.5], [-3.84, 1.36, 23.42], [-1.92, 0.0, 23.42], [-1.91, 4.08, 25.35], [-3.84, 2.74, 25.33], [-3.84, 1.37, 27.22], [-1.93, 0.02, 27.26], [-2.04, 4.0, 29.11], [-3.84, 2.45, 29.28], [-3.83, 2.22, 6.87], [-1.91, 4.58, 6.87], [-7.67, 1.35, 8.09], [-5.75, 0.02, 8.09], [-5.75, 4.08, 9.99], [-7.67, 2.72, 9.99], [-7.68, 1.36, 11.9], [-5.76, 0.0, 11.9], [-5.76, 4.07, 13.82], [0.0, 2.72, 13.82], [0.0, 1.36, 15.74], [-5.76, 0.0, 15.74], [-5.76, 4.07, 17.66], [0.0, 2.72, 17.66], [0.0, 1.36, 19.58], [-5.76, 0.0, 19.58], [-5.76, 4.07, 21.5], [-7.68, 2.72, 21.5], [-7.68, 1.36, 23.42], [-5.76, 0.0, 23.42], [-5.77, 4.08, 25.35], [-0.0, 2.7, 25.35], [-0.0, 1.39, 27.31], [-5.75, 0.02, 27.27], [-5.64, 4.0, 29.11], [-0.0, 2.73, 29.25], [-7.67, 2.22, 6.87], [-5.75, 4.58, 6.87], [-5.87, 1.23, 50.75], [-1.82, 1.23, 50.75], [-3.85, 0.29, 50.29], [-0.0, 3.66, 50.24], [-1.87, 3.02, 49.86], [-5.82, 3.02, 49.86], [-3.84, 3.25, 50.36], [-0.0, 0.43, 49.56], [-5.37, 4.75, 48.6], [-2.31, 4.75, 48.6], [-6.08, 2.14, 48.06], [-1.61, 2.14, 48.05], [-3.84, 3.3, 47.21], [-0.0, 5.36, 47.08], [-1.93, 0.45, 46.87], [-5.76, 0.45, 46.87], [-3.84, 1.02, 46.62], [-0.0, 3.1, 46.49], [-5.38, 4.24, 45.66], [-2.31, 4.24, 45.65], [-6.15, 1.52, 45.06], [-1.53, 1.52, 45.06], [-3.84, 0.38, 44.21], [-0.0, 3.73, 44.07], [-1.92, 3.18, 43.85], [-5.76, 3.18, 43.85], [-3.85, 2.63, 43.63], [-0.0, 0.54, 43.49], [-5.38, 4.83, 42.63], [-2.31, 4.83, 42.64], [-6.15, 2.12, 42.05], [-1.54, 2.12, 42.05], [-3.84, 3.26, 41.2], [-0.01, 5.35, 41.06], [-1.92, 0.46, 40.83], [-5.76, 0.46, 40.84], [-3.84, 1.01, 40.61], [-0.0, 3.1, 40.48], [-5.38, 4.24, 39.63], [-2.31, 4.24, 39.63], [-6.15, 1.52, 39.03], [-1.53, 1.52, 39.03], [-3.84, 0.38, 38.18], [-0.0, 3.73, 38.05], [-1.92, 3.18, 37.82], [-5.76, 3.18, 37.82], [-3.85, 2.63, 37.6], [-0.0, 0.54, 37.46], [-5.38, 4.83, 36.61], [-2.31, 4.83, 36.61], [-6.12, 2.12, 36.02], [-1.57, 2.12, 36.02], [-3.84, 3.24, 35.12], [-0.0, 5.39, 35.08], [-1.92, 0.46, 34.82], [-5.77, 0.46, 34.82], [-3.84, 0.93, 34.57], [-0.0, 3.13, 34.51], [-5.51, 4.22, 33.67], [-2.18, 4.22, 33.67], [-6.15, 1.4, 32.9], [-1.54, 1.4, 32.9], [-3.84, 0.43, 32.13], [-0.0, 3.67, 32.18], [-1.96, 3.14, 31.93], [-5.73, 3.14, 31.93], [-3.84, 2.76, 32.35], [-0.0, 0.4, 31.38], [-5.54, 4.82, 30.63], [-2.15, 4.82, 30.63]], "largest_force_eV_per_A": 0.049}, "notes_on_the_results": {"warnings": ["Alone, the slab of Si has states deep in its gap, as a face that isn't fully reconstructed does. Its bare levels, the dipole and the work may therefore be far from a real surface's, and so may the line-up where the crystals hardly bond.", "In the slab of LaScO₃, the elements' potentials have shifted from the bulk's by amounts that differ by 0.45 eV, and their mean places its edges."]}, "run_times": ["structure search with the learned potential PET-MAD and D3 (122 atoms): 252 s on 16 vCPUs (AMD EPYC).", "r²SCAN+rVV10 potentials and edges of a bulk crystal in our DFT code, 2 runs (2 to 20 atoms): 5 to 11 s each on 16 vCPUs (AMD EPYC, Intel Xeon).", "HSE06 band edges of a bulk crystal in our DFT code (2 atoms): 6 s on 16 vCPUs (Intel Xeon).", "HSE06 band edges of a bulk crystal in our DFT code (20 atoms): 10 s on 60 vCPUs (AMD EPYC).", "r²SCAN+rVV10 relaxation of a slab in our DFT code, 3 runs (52 to 122 atoms): 37 to 271 s each on 16 vCPUs (AMD EPYC).", "r²SCAN+rVV10 single point of a slab in our DFT code, 3 runs (52 to 122 atoms): 22 to 120 s each on 16 vCPUs (AMD EPYC)."]}